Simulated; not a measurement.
{"material": "P-3m1 Zr₅Te₆(10-11) on I4/mmm Ba₂ZrO₄(001)", "family": "metals on semiconductors and insulators", "design": {"substrate": "Ba2ZrO4", "film": "Zr5Te6", "fit": 1}, "method": "One abrupt interface between two stoichiometric slabs in vacuum, at 0 K, with the film strained to the substrate. Indices are on the axes of each space group's standard setting. Each crystal was relaxed beforehand in r²SCAN+rVV10 in VASP. The learned potential PET-MAD ranked its faces and endings, and with D3 chose the arrangement, and but for magnetic metals and some other magnets set the film's thinning and inner displacements and each slab's far face, which DFT holds as they are. r²SCAN+rVV10 in our DFT code (PAW, 480 eV, dipole correction) relaxed up to 6 Å on each side of the interface, and the same atoms of each slab alone, for up to three pairs of endings. The values are those of the pair with the highest work of separation less the cost of its two cuts, which is the potential's less what the bare slabs gain in DFT. Band edges are those of the unstrained bulk crystals in HSE06, plus any spin–orbit shift from r²SCAN in VASP, lined up by the atoms' potentials in each slab's middle, and followed to the interface along any field there.", "check_against_measurements": {"summary": "The barriers were compared with published measurements on 249 pairs, whatever face was measured and with a pair's two barriers related by its measured gap, and were 0.45 eV off for electrons and 0.53 for holes (root mean square), with the largest misses on wide gaps. Their differences between two substrates under one metal beat predicting none, though for electrons only narrowly without the gaps of over 5 eV, but those between two metals on one substrate didn't: they were 0.44 eV off against 0.38, though 70% of those measured at 0.2 eV or more had the right sign. The works were compared with those of 62 pairs, mostly from liquid drops on ceramics or glass and then raised by 28% (the median by which the solid metals' calculated surface energies exceed their liquids' measured surface tensions), and were 0.76 J/m² too high on average, most of all on nitrides, SiC and diamond, and their differences were worse than predicting none (1.04 against 0.54 J/m²). The dipole is unchecked. Where two metals' barriers were calculated to differ by 0.65 eV or more, the measured difference was typically a third of that, so a ranking of metals is the calculation's, and may not hold in real contacts. The 25 electron barriers that were calculated at 0.6 eV or less, with 1.5 eV or more for holes, were 0.5 eV too low on average. About a fifth of the library was added after this comparison: most of its magnets, ordered alloys and semimetals, every crystal of over 24 atoms, and those with Pr, Nd or a noble gas. Eleven electron barriers with those metals, seven of them Cr's, were then 0.77 eV off, or 0.43 without Cr on BN, which was 2.2 eV too low. Three more were stopped unfinished.", "properties": {"electron barrier": {"bar": "missed, with an error in a change of substrate of 0.63 eV, against a bar of 0.40 and 1.31 for predicting no change", "least_change_taken_as_resolved": "0.65 eV"}, "hole barrier": {"bar": "missed, with an error in a change of substrate of 0.80 eV, against a bar of 0.40 and 1.71 for predicting no change", "least_change_taken_as_resolved": "0.8 eV"}}, "failed": {"a barrier's change between two metals on one substrate": "an error of 0.44 eV, against a bar of 0.40 and 0.38 for predicting no change", "work of separation": "an error in a change of 1.04 J/m², against a bar of 0.45 and 0.54 for predicting no change"}}, "known_limit": "Against measurements of liquid metals on crystals with a gap, this method's works of separation did worse than predicting no change. They are those of ideal, clean faces, and can be many times the measured ones, above all on diamond, SiC and nitrides. Our DFT code often warns that a k-mesh, which is shifted off Γ, lacks the crystal's symmetry. For 107 bulk crystals with that warning, the HSE06 gaps were within 0.1 eV of VASP's. Its effect on the slabs is untested.", "warnings": ["Only those faces of Zr₅Te₆ that have small cells were tried, so it may have one of lower energy.", "Nothing tests how far the two crystals would react in time, or whether this interface could be grown. Other faces, endings or oxygen contents can give very different values."], "caution": "Some of these results are doubtful; see the notes after them.", "substrate": {"formula": "Ba2ZrO4", "space_group": "I4/mmm", "lattice_lengths_A": [4.182, 4.182, 13.431], "face": "(001)", "cells_in_the_ending": 1, "outer_planes_before_relaxing": "BaO, ZrO₂ at 2.1 Å", "on_the_relaxed_bare_face": "each element's outermost atom lies at a depth of 0.0 Å for O, 0.1 Å for Ba and 2.1 Å for Zr", "hse06_gap_eV": 4.61, "r2scan_rvv10_gap_without_spin_orbit_coupling_eV": 3.61, "spin_orbit_coupling_included": true, "bare_ionisation_energy_eV": 4.72, "bare_electron_affinity_eV": 0.11}, "film": {"formula": "Zr5Te6", "space_group": "P-3m1", "lattice_lengths_A": [11.77, 11.77, 7.124], "face": "(10-11)", "cells_in_the_ending": 1, "outer_planes_before_relaxing": "ZrTe₂, Te at 0.4 Å, Zr₂ at 1.4 Å, Te₅ at 1.9 Å (the cut goes through a plane of Zr₂Te₄, and leaves it partly filled, with ZrTe₂)", "on_the_relaxed_bare_face": "each element's outermost atom lies at a depth of 0.0 Å for Te and 0.8 Å for Zr", "note": "The lattice lengths are the unstrained crystal's, and the bare levels the strained film's.", "bare_work_function_eV": 4.15}, "fit": "1 cell of Zr₅Te₆(10-11) on 8 of Ba₂ZrO₄(001), with [1-210] along [110], in 139.9 Å² and 234 atoms; the film is strained by +0.5% and −4.9% in the plane and +0.9% along its normal", "values": {"electron_barrier_eV": 2.02, "hole_barrier_eV": 2.59, "work_of_separation_J_per_m2": 0.61, "shortest_distance_across_A": 1.86, "interface_dipole_eV": 2.02}, "standard_errors": {}, "definitions": {"electron_barrier_eV": "The substrate's conduction edge less the Fermi level.", "hole_barrier_eV": "The Fermi level less the substrate's valence edge.", "work_of_separation_J_per_m2": "The energy to part the interface into two relaxed slabs, with the film still strained.", "shortest_distance_across_A": "The shortest distance between an atom of the substrate and one of the film.", "interface_dipole_eV": "How far joining raises the film's levels against the substrate's, from where a common vacuum level puts them."}, "search": ["the learned potential PET-MAD, with D3's dispersion, relaxed 32 placings, and has a work of separation of 0.61 J/m² for this one", "Ba₂ZrO₄ ends, before relaxing and in one cell of its face, in BaO, ZrO₂ at 2.1 Å", "Zr₅Te₆ ends, before relaxing and in one cell of its face, in ZrTe₂, Te at 0.4 Å, Zr₂ at 1.4 Å, Te₅ at 1.9 Å (the cut goes through a plane of Zr₂Te₄, and leaves it partly filled, with ZrTe₂)"], "other_endings": [], "bonding": "shortest distance across 1.86 Å (Zr–O, the film's atom first); contacts within 1.17 times their covalent radii and 0.7 Å of both atoms' shortest: Zr–O 0.7 per nm² at 1.86 Å, Te–Ba 4.3 per nm² at 3.36–3.82 Å", "structure": {"cell_A": [[-8.363, 8.363, 0.0], [-4.182, -12.545, 0.0], [0.0, 0.0, 46.08]], "symbols": "O Ba Zr O O Ba O O Ba Zr O O Ba O O Ba Zr O O Ba O O Ba Zr O O Ba O O Ba Zr O O Ba O O Ba Zr O O Ba O O Ba Zr O O Ba O O Ba Zr O O Ba O O Ba Zr O O Ba O O Ba Zr O O Ba O O Ba Zr O O Ba O O Ba Zr O O Ba O O Ba Zr O O Ba O O Ba Zr O O Ba O O Ba Zr O O Ba O O Ba Zr O O Ba O O Ba Zr O O Ba O O Ba Zr O O Ba O O Ba Zr O O Ba O O Ba Zr O O Ba O O Ba Zr O O Ba O O Ba Zr O O Ba O O Ba Zr O O Ba O O Ba Zr O O Ba O Te Te Zr Te Zr Zr Te Te Te Te Te Zr Zr Zr Te Zr Zr Zr Te Zr Zr Zr Te Te Te Te Te Zr Zr Te Te Te Zr Zr Te Te Te Zr Zr Te Te Te Te Te Zr Zr Zr Te Zr Zr Zr Te Zr Zr Zr Te Te Te Te Te Zr Zr Te Zr Te Te", "substrate_atoms": 168, "positions_from_the_learned_potential_A": [[-8.37, -4.18, 6.81], [-6.27, -2.09, 6.93], [-8.37, -4.18, 8.88], [-6.28, -4.18, 8.88], [-8.37, -2.09, 8.88], [-6.28, -2.09, 10.88], [-8.37, -4.17, 11.03], [-6.27, -2.09, 13.49], [-8.36, -4.18, 13.62], [-6.27, -2.09, 15.61], [-8.36, -2.09, 15.61], [-6.27, -4.18, 15.61], [-8.36, -4.18, 17.59], [-6.27, -2.09, 17.73], [-8.29, -4.31, 20.19], [-6.27, -2.1, 20.35], [-8.37, -4.2, 22.36], [-6.27, -4.18, 22.42], [-8.36, -2.11, 22.23], [-6.27, -2.13, 24.43], [-8.67, -4.06, 24.35], [-8.37, 0.0, 6.81], [-6.27, 2.09, 6.93], [-8.37, 0.0, 8.88], [-6.28, -0.0, 8.88], [-8.37, 2.09, 8.88], [-6.28, 2.09, 10.88], [-8.37, 0.01, 11.03], [-6.27, 2.09, 13.49], [-8.36, 0.0, 13.62], [-6.27, 2.09, 15.61], [-8.36, 2.09, 15.61], [-6.27, 0.0, 15.61], [-8.36, 0.0, 17.59], [-6.27, 2.09, 17.73], [-8.36, 0.02, 20.16], [-6.33, 2.03, 20.33], [-8.35, -0.02, 22.31], [-6.27, 0.03, 22.27], [-8.35, 2.08, 22.31], [-6.43, 1.86, 24.46], [-8.31, -0.04, 24.37], [-8.37, 4.19, 6.81], [-10.45, -6.27, 6.93], [-8.37, 4.18, 8.88], [-6.28, 4.18, 8.88], [-8.37, 6.27, 8.88], [-6.28, 6.27, 10.88], [-8.37, 4.19, 11.03], [-6.27, 6.27, 13.49], [-8.36, 4.18, 13.62], [-6.27, 6.27, 15.61], [-8.36, 6.27, 15.61], [-6.27, 4.18, 15.61], [-8.36, 4.18, 17.59], [-6.27, 6.27, 17.73], [-8.12, 4.23, 20.26], [-6.34, 6.3, 20.33], [-8.33, 4.18, 22.43], [-6.22, 4.18, 22.77], [-8.34, 6.29, 22.51], [-10.56, -5.99, 24.45], [-8.76, 4.01, 24.4], [-4.19, -8.36, 6.81], [-10.45, 2.09, 6.93], [-4.18, -8.36, 8.88], [-10.46, -0.0, 8.88], [-4.19, -6.27, 8.88], [-2.09, -6.27, 10.88], [-4.19, -8.36, 11.03], [-2.09, -6.27, 13.49], [-4.18, -8.36, 13.62], [-2.09, -6.27, 15.61], [-4.18, -6.27, 15.61], [-10.45, 0.0, 15.61], [-4.18, -8.36, 17.59], [-2.09, -6.27, 17.73], [-4.25, -8.32, 20.15], [-10.42, 2.08, 20.34], [-4.16, -8.38, 22.27], [-10.45, -0.03, 22.27], [-4.14, -6.28, 22.26], [-2.09, -6.27, 24.4], [-4.15, -8.45, 24.33], [-4.19, -4.18, 6.81], [-2.09, -2.09, 6.93], [-4.18, -4.18, 8.88], [-2.1, -4.18, 8.88], [-4.19, -2.09, 8.88], [-2.09, -2.09, 10.88], [-4.19, -4.17, 11.03], [-2.09, -2.09, 13.49], [-4.18, -4.18, 13.62], [-2.09, -2.09, 15.61], [-4.18, -2.09, 15.61], [-2.09, -4.18, 15.61], [-4.18, -4.18, 17.59], [-2.09, -2.09, 17.73], [-4.34, -4.23, 20.13], [-2.06, -2.04, 20.35], [-4.14, -4.16, 22.24], [-2.07, -4.15, 22.07], [-4.16, -2.07, 22.2], [-2.24, -2.26, 24.32], [-4.0, -4.2, 24.29], [-4.19, 0.0, 6.81], [-6.27, -10.45, 6.93], [-4.18, 0.0, 8.88], [-2.1, -0.0, 8.88], [-4.19, 2.09, 8.88], [-2.09, 2.09, 10.88], [-4.19, 0.01, 11.03], [-6.27, -10.45, 13.49], [-4.18, 0.0, 13.62], [-6.27, -10.45, 15.61], [-4.18, 2.09, 15.61], [-2.09, 0.0, 15.61], [-4.18, 0.0, 17.59], [-6.27, -10.45, 17.73], [-4.11, 0.21, 20.28], [-2.07, 2.02, 20.34], [-4.17, 0.04, 22.46], [-2.09, 0.03, 22.5], [-4.18, 2.15, 22.79], [-6.01, -10.34, 24.53], [-4.41, -0.29, 24.45], [-4.19, 4.19, 6.81], [-6.27, -6.27, 6.93], [-4.18, 4.18, 8.88], [-6.28, -8.37, 8.88], [-8.37, -6.27, 8.88], [-6.28, -6.27, 10.88], [-8.37, -8.36, 11.03], [-6.27, -6.27, 13.49], [-8.36, -8.36, 13.62], [-6.27, -6.27, 15.61], [-8.36, -6.27, 15.61], [-6.27, -8.36, 15.61], [-8.36, -8.36, 17.59], [-6.27, -6.27, 17.73], [-4.31, 4.09, 20.3], [-6.23, -6.22, 20.31], [-4.21, 4.16, 22.25], [-6.32, -8.39, 22.42], [-8.35, -6.35, 22.54], [-6.01, -6.25, 24.21], [-7.5, -7.97, 25.59], [-0.01, 0.0, 6.81], [-10.45, -2.09, 6.93], [-0.0, 0.0, 8.88], [-10.46, -4.18, 8.88], [-4.19, -10.45, 8.88], [-10.46, -2.09, 10.88], [-4.19, -12.54, 11.03], [-10.45, -2.09, 13.49], [0.0, 0.0, 13.62], [-10.45, -2.09, 15.61], [-4.18, -10.45, 15.61], [-10.45, -4.18, 15.61], [0.0, 0.0, 17.59], [-10.45, -2.09, 17.73], [-0.13, -0.09, 20.19], [-10.43, -2.11, 20.33], [-4.18, -12.51, 22.36], [-10.46, -4.23, 22.12], [-4.19, -10.44, 22.13], [-10.39, -2.02, 24.4], [-12.28, -3.84, 24.35], [-9.13, -4.02, 39.27], [-2.18, -3.24, 39.02], [-7.17, -2.16, 38.54], [-5.09, -0.32, 38.93], [-2.6, -0.78, 37.65], [-8.21, 5.01, 37.49], [-2.55, 2.22, 37.43], [-5.28, 4.97, 37.32], [-8.11, 7.88, 37.28], [-5.46, -3.87, 37.19], [-2.87, -6.53, 37.21], [-10.18, -2.87, 36.71], [-4.67, -8.66, 36.55], [-7.98, -5.18, 36.83], [-8.43, -0.58, 36.72], [-2.83, -3.73, 35.95], [-5.49, -1.2, 36.04], [-8.77, 2.2, 35.89], [-5.87, 1.7, 35.46], [-5.19, -11.35, 35.15], [-10.56, -5.89, 35.16], [-3.81, 3.59, 35.03], [-8.53, 4.77, 34.75], [-2.9, -0.98, 34.88], [-6.11, -6.8, 35.02], [-11.34, -1.24, 34.5], [-8.73, -3.78, 34.46], [-3.28, -6.62, 34.3], [-5.79, -4.07, 34.28], [-6.33, -1.46, 33.2], [-9.0, 1.23, 33.21], [-8.03, 7.89, 33.05], [-4.5, 0.74, 33.01], [-6.8, 3.05, 33.03], [-3.27, -4.1, 33.0], [-9.17, -7.28, 32.89], [-6.46, -10.0, 32.86], [-3.91, -10.53, 31.69], [-9.7, -4.7, 31.7], [-4.18, -7.54, 31.65], [-6.73, -4.93, 31.57], [-9.5, -1.88, 31.03], [-2.73, -0.96, 31.29], [-8.44, 4.74, 31.18], [-7.42, 0.04, 30.97], [-2.08, -5.74, 30.84], [-4.96, -2.73, 30.89], [-5.44, 2.06, 30.59], [-8.42, 7.51, 30.09], [-2.5, 1.59, 30.14], [-5.85, 4.95, 30.07], [-7.09, -8.16, 29.51], [-11.02, -0.0, 29.45], [-7.59, -3.28, 29.41], [-5.16, -5.98, 29.44], [-9.88, -5.01, 28.81], [-4.26, -10.63, 28.73], [-3.27, -4.04, 28.67], [-8.84, 1.55, 28.58], [-5.96, -1.08, 28.58], [-8.81, 4.58, 28.44], [-3.05, -1.18, 28.54], [-6.32, 4.03, 27.24], [-8.04, -7.13, 27.17], [-0.63, -1.27, 27.1], [-6.54, -4.7, 27.14]], "relaxed_positions_A": [[-8.37, -4.18, 6.81], [-6.27, -2.09, 6.93], [-8.37, -4.18, 8.88], [-6.28, -4.18, 8.88], [-8.37, -2.09, 8.88], [-6.28, -2.09, 10.88], [-8.37, -4.17, 11.03], [-6.27, -2.09, 13.49], [-8.36, -4.18, 13.62], [-6.27, -2.09, 15.61], [-8.36, -2.09, 15.61], [-6.27, -4.18, 15.61], [-8.36, -4.18, 17.59], [-6.27, -2.09, 17.73], [-8.3, -4.31, 20.2], [-6.26, -2.1, 20.36], [-8.37, -4.2, 22.36], [-6.26, -4.18, 22.41], [-8.35, -2.11, 22.24], [-6.27, -2.13, 24.42], [-8.65, -4.06, 24.36], [-8.37, 0.0, 6.81], [-6.27, 2.09, 6.93], [-8.37, 0.0, 8.88], [-6.28, -0.0, 8.88], [-8.37, 2.09, 8.88], [-6.28, 2.09, 10.88], [-8.37, 0.01, 11.03], [-6.27, 2.09, 13.49], [-8.36, 0.0, 13.62], [-6.27, 2.09, 15.61], [-8.36, 2.09, 15.61], [-6.27, 0.0, 15.61], [-8.36, 0.0, 17.59], [-6.27, 2.09, 17.73], [-8.36, 0.03, 20.16], [-6.33, 2.03, 20.34], [-8.35, -0.03, 22.31], [-6.27, 0.03, 22.26], [-8.35, 2.08, 22.34], [-6.4, 1.85, 24.45], [-8.29, -0.05, 24.37], [-8.37, 4.19, 6.81], [-10.45, -6.27, 6.93], [-8.37, 4.18, 8.88], [-6.28, 4.18, 8.88], [-8.37, 6.27, 8.88], [-6.28, 6.27, 10.88], [-8.37, 4.19, 11.03], [-6.27, 6.27, 13.49], [-8.36, 4.18, 13.62], [-6.27, 6.27, 15.61], [-8.36, 6.27, 15.61], [-6.27, 4.18, 15.61], [-8.36, 4.18, 17.59], [-6.27, 6.27, 17.73], [-8.14, 4.21, 20.26], [-6.34, 6.3, 20.34], [-8.33, 4.18, 22.42], [-6.22, 4.19, 22.74], [-8.35, 6.29, 22.46], [-10.57, -5.98, 24.43], [-8.76, 4.07, 24.4], [-4.19, -8.36, 6.81], [-10.45, 2.09, 6.93], [-4.18, -8.36, 8.88], [-10.46, -0.0, 8.88], [-4.19, -6.27, 8.88], [-2.09, -6.27, 10.88], [-4.19, -8.36, 11.03], [-2.09, -6.27, 13.49], [-4.18, -8.36, 13.62], [-2.09, -6.27, 15.61], [-4.18, -6.27, 15.61], [-10.45, 0.0, 15.61], [-4.18, -8.36, 17.59], [-2.09, -6.27, 17.73], [-4.25, -8.32, 20.16], [-10.41, 2.08, 20.34], [-4.16, -8.38, 22.27], [-10.44, -0.02, 22.27], [-4.14, -6.27, 22.25], [-2.09, -6.26, 24.37], [-4.16, -8.41, 24.33], [-4.19, -4.18, 6.81], [-2.09, -2.09, 6.93], [-4.18, -4.18, 8.88], [-2.1, -4.18, 8.88], [-4.19, -2.09, 8.88], [-2.09, -2.09, 10.88], [-4.19, -4.17, 11.03], [-2.09, -2.09, 13.49], [-4.18, -4.18, 13.62], [-2.09, -2.09, 15.61], [-4.18, -2.09, 15.61], [-2.09, -4.18, 15.61], [-4.18, -4.18, 17.59], [-2.09, -2.09, 17.73], [-4.33, -4.21, 20.14], [-2.06, -2.03, 20.36], [-4.14, -4.16, 22.25], [-2.07, -4.15, 22.09], [-4.16, -2.07, 22.23], [-2.21, -2.24, 24.32], [-4.0, -4.2, 24.29], [-4.19, 0.0, 6.81], [-6.27, -10.45, 6.93], [-4.18, 0.0, 8.88], [-2.1, -0.0, 8.88], [-4.19, 2.09, 8.88], [-2.09, 2.09, 10.88], [-4.19, 0.01, 11.03], [-6.27, -10.45, 13.49], [-4.18, 0.0, 13.62], [-6.27, -10.45, 15.61], [-4.18, 2.09, 15.61], [-2.09, 0.0, 15.61], [-4.18, 0.0, 17.59], [-6.27, -10.45, 17.73], [-4.11, 0.19, 20.27], [-2.07, 2.03, 20.34], [-4.18, 0.03, 22.44], [-2.09, 0.03, 22.48], [-4.17, 2.16, 22.74], [-6.02, -10.37, 24.49], [-4.41, -0.24, 24.45], [-4.19, 4.19, 6.81], [-6.27, -6.27, 6.93], [-4.18, 4.18, 8.88], [-6.28, -8.37, 8.88], [-8.37, -6.27, 8.88], [-6.28, -6.27, 10.88], [-8.37, -8.36, 11.03], [-6.27, -6.27, 13.49], [-8.36, -8.36, 13.62], [-6.27, -6.27, 15.61], [-8.36, -6.27, 15.61], [-6.27, -8.36, 15.61], [-8.36, -8.36, 17.59], [-6.27, -6.27, 17.73], [-4.3, 4.11, 20.28], [-6.23, -6.21, 20.32], [-4.2, 4.17, 22.23], [-6.31, -8.38, 22.42], [-8.34, -6.34, 22.54], [-6.0, -6.27, 24.21], [-7.49, -8.0, 25.64], [-0.01, 0.0, 6.81], [-10.45, -2.09, 6.93], [-0.0, 0.0, 8.88], [-10.46, -4.18, 8.88], [-4.19, -10.45, 8.88], [-10.46, -2.09, 10.88], [-4.19, -12.54, 11.03], [-10.45, -2.09, 13.49], [0.0, 0.0, 13.62], [-10.45, -2.09, 15.61], [-4.18, -10.45, 15.61], [-10.45, -4.18, 15.61], [0.0, 0.0, 17.59], [-10.45, -2.09, 17.73], [-0.12, -0.06, 20.18], [-10.43, -2.11, 20.34], [-4.18, -12.51, 22.34], [-10.46, -4.22, 22.14], [-4.19, -10.44, 22.17], [-10.39, -2.03, 24.4], [-12.3, -3.88, 24.34], [-9.13, -4.0, 39.33], [-2.18, -3.21, 39.09], [-7.16, -2.14, 38.61], [-5.09, -0.29, 38.99], [-2.6, -0.75, 37.71], [-8.21, 5.03, 37.56], [-2.55, 2.24, 37.49], [-5.28, 4.99, 37.39], [-8.1, 7.91, 37.35], [-5.45, -3.85, 37.26], [-2.86, -6.5, 37.27], [-10.17, -2.85, 36.78], [-4.66, -8.64, 36.61], [-7.97, -5.16, 36.89], [-8.42, -0.56, 36.79], [-2.82, -3.71, 36.01], [-5.49, -1.18, 36.1], [-8.76, 2.22, 35.95], [-5.87, 1.72, 35.53], [-5.18, -11.33, 35.21], [-10.55, -5.87, 35.23], [-3.8, 3.61, 35.1], [-8.52, 4.79, 34.82], [-2.89, -0.96, 34.94], [-6.11, -6.78, 35.09], [-11.34, -1.22, 34.57], [-8.72, -3.76, 34.53], [-3.27, -6.6, 34.36], [-5.79, -4.05, 34.35], [-6.32, -1.44, 33.27], [-8.99, 1.25, 33.27], [-8.02, 7.91, 33.12], [-4.49, 0.76, 33.07], [-6.8, 3.07, 33.1], [-3.27, -4.08, 33.06], [-9.19, -7.27, 32.95], [-6.45, -10.0, 32.92], [-3.85, -10.53, 31.76], [-9.73, -4.66, 31.78], [-4.19, -7.56, 31.71], [-6.78, -4.95, 31.69], [-9.45, -1.91, 31.11], [-2.77, -1.01, 31.37], [-8.5, 4.74, 31.26], [-7.5, 0.1, 31.02], [-2.11, -5.75, 30.93], [-4.96, -2.87, 30.93], [-5.46, 2.06, 30.67], [-8.46, 7.49, 30.16], [-2.5, 1.53, 30.21], [-5.93, 4.97, 30.12], [-7.15, -8.2, 29.55], [-10.93, -0.05, 29.57], [-7.59, -3.36, 29.46], [-5.26, -5.96, 29.54], [-9.93, -5.0, 28.87], [-4.25, -10.62, 28.81], [-3.29, -4.1, 28.76], [-8.84, 1.59, 28.65], [-5.95, -1.12, 28.72], [-8.85, 4.62, 28.49], [-3.02, -1.25, 28.62], [-6.35, 4.05, 27.26], [-8.07, -7.14, 27.18], [-0.61, -1.22, 27.18], [-6.54, -4.74, 27.16]], "largest_force_eV_per_A": 0.068}, "notes_on_the_results": {"warnings": ["The joined cell has rearranged, moving an atom of O in Ba₂ZrO₄ by 1.5 Å, and another search could end elsewhere.", "The crystals have begun to react or mix, and the values include that. These atoms have lost at least half of their shortest bonds to their own crystal, and are bonded to the other: 1 O of Ba₂ZrO₄ (from Zr to Zr)."]}, "run_times": ["structure search with the learned potential PET-MAD and D3 (234 atoms): 618 s on 16 vCPUs (AMD EPYC).", "r²SCAN+rVV10 potentials and edges of a bulk crystal in our DFT code (7 atoms): 8 s on 16 vCPUs (AMD EPYC).", "HSE06 band edges of a bulk crystal in our DFT code (7 atoms): 9 s on 16 vCPUs (AMD EPYC).", "r²SCAN+rVV10 relaxation of a slab in our DFT code, 3 runs (66 to 234 atoms): 143 to 1,606 s each on 16 vCPUs (Intel Xeon).", "r²SCAN+rVV10 single point of a slab in our DFT code, 2 runs (168 to 234 atoms): 252 to 771 s each on 60 vCPUs (Intel Xeon).", "r²SCAN+rVV10 single point of a slab in our DFT code (66 atoms): 395 s on 16 vCPUs (Intel Xeon)."]}